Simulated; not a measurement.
{"formula": "MoNi6Au", "space_group": "P4/mmm", "property": "plasma frequency and Fermi velocity", "method": {"name": "r²SCAN", "program": "The DFT code and BoltzTraP2 26.3.1", "known_error": "In our tests on 28 metals, its plasma frequencies missed the measured ones by 13% in the median and were mostly too high, most of all in the magnets Fe and FeSn, at 1.7 and 2.6 times the measured."}, "notes": ["BoltzTraP2 interpolated the bands from 693 irreducible k-points. The sums over the Fermi surface are at 300 K, without spin–orbit coupling. The plasma frequency is Drude's, unscreened. All electrons are taken to have one mean free path λ, which isn't calculated. Correlations that make electrons heavier are left out.", "These are the figures of the magnetic order that is given, and can change much with that order."], "caution": "The crystal's structure or ground state is in some doubt; see the notes after the results.", "values": {"plasma_frequency_eV": 2.96, "rms_fermi_velocity_1e5_m_per_s": 3.04, "resistivity_times_mean_free_path_1e-16_ohm_m2": 18.8, "lowest_plasma_frequency_eV": 1.76, "highest_plasma_frequency_eV": 3.4, "resistivity_times_mean_free_path_along_best_axis_1e-16_ohm_m2": 14.3, "resistivity_times_mean_free_path_along_worst_axis_1e-16_ohm_m2": 50.9}, "structure": {"cell": {"a": 3.621, "c": 7.245}, "sites": [["Mo", "1a", 0, 0, 0], ["Ni", "1c", 0.5, 0.5, 0], ["Ni", "1d", 0.5, 0.5, 0.5], ["Ni", "4i", 0, 0.5, 0.2372], ["Au", "1b", 0, 0, 0.5]], "relaxed_in": "r²SCAN", "starting_structure": "a guess, made by putting other elements into a known structure and scaling its cell"}, "ground_state": {"method": "r²SCAN", "program": "dft", "energy_above_hull_meV_per_atom": 47, "magnetic_order": "antiferromagnetic", "kind_of_order_is_decided_in_this_method": false}, "notes_on_the_results": {"notes": ["The plasma frequency is 3.40 eV in the ab plane and 1.76 along c, with a root mean square of 2.96. On their own k-mesh, these sums have 0.43 states per eV and atom at the Fermi level.", "The resistivity times λ is 14.3 × 10⁻¹⁶ Ω m² in the ab plane and 50.9 along c, with a harmonic mean of 18.8.", "The remaining notes are on the crystal's structure and ground state.", "The magnetic order is undecided, since the lowest states are too close to rank with confidence. DFT often gives a metal weak moments that the real one lacks, so this one's may not be real."]}, "run_times": {"this_property": ["r²SCAN single point with band energies, 12 runs (16 atoms, 484 k-points, spin-polarised): from 33 s (bands at 56 k-points) to 61 s (bands at 160 k-points) on 16 vCPUs (AMD EPYC), summing to 10 min.", "BoltzTraP2, band interpolation and Boltzmann transport, 4 runs (16 atoms, 30 bands): from 8 s (56 irreducible k-points) to 11 s (693 irreducible k-points) on 4 vCPUs (AMD EPYC), summing to 37 s.", "Together these used 2.7 vCPU-hours."]}}